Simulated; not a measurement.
{"material": "amorphous Mg₅₃Si₄₇ oxynitride with 11% N", "family": "silicate, aluminate and oxynitride glasses", "design": {"Al": 0, "Mg": 53, "Sr": 0, "La": 0, "Y": 0, "Sc": 0, "Ta": 0, "Ti": 0, "nitrogen": 11}, "nominal_atomic_percent": {"Mg": 22.14, "Si": 19.64, "O": 51.81, "N": 6.4}, "method": "One small cell of this glass, which a learned potential quenched from the melt. r²SCAN in the DFT code relaxed the atoms without spin, in a cell whose volume the potential had set, and HSE06 was run on the result. A gap lies between a cell's highest filled and lowest empty levels at Γ, so tail and defect states count. The formation energy is from the elements' crystals and O₂ and N₂ molecules, with no correction. The quench is many orders of magnitude faster than any real melt's, and the glass has no hydrogen or pores, so a deposited film may be denser or lighter. This composition may crystallise, unmix or lose nitrogen when it is really melted.", "check_against_measurements": "None of these values has been checked against measurements.", "atoms_in_the_cell": {"Mg": 17, "N": 4, "O": 41, "Si": 15}, "shows_crystalline_order": false, "formation_energy_ev_per_atom": -2.737, "r2scan_gap_ev": 3.728, "hse06_gap_ev": 4.656, "relaxation": {"converged": true, "steps": 9, "energy_change_ev": -0.081, "largest_force_left_ev_per_angstrom": 0.026}, "structure_from_the_learned_potential": {"cubic_cell_side_angstrom": 9.797, "positions_angstrom": {"Mg": [[7.959, 0.575, 5.056], [3.534, 4.725, 8.044], [9.577, 3.07, 0.975], [8.145, 4.274, 6.6], [1.931, 0.289, 3.514], [3.932, 3.591, 2.329], [5.214, 1.825, 0.415], [5.68, 4.728, 5.103], [0.302, 8.504, 0.295], [7.217, 2.462, 2.815], [0.81, 3.303, 8.173], [5.157, 9.222, 3.135], [5.641, 6.725, 8.268], [6.598, 4.89, 1.325], [7.948, 7.796, 6.411], [0.919, 6.522, 7.221], [1.622, 5.934, 3.841]], "N": [[4.383, 7.546, 4.399], [4.402, 1.678, 6.256], [3.076, 9.4, 9.463], [8.693, 6.129, 7.279]], "O": [[8.367, 1.566, 1.484], [3.255, 5.487, 2.852], [9.626, 3.041, 6.465], [6.31, 1.18, 4.21], [8.135, 9.452, 9.48], [1.065, 8.254, 8.142], [1.87, 7.171, 0.872], [5.833, 5.924, 2.756], [1.681, 5.282, 8.679], [1.146, 1.968, 9.588], [2.45, 3.366, 7.077], [6.417, 3.413, 6.602], [4.661, 3.301, 4.165], [0.383, 4.25, 4.179], [6.254, 1.212, 8.334], [1.784, 2.01, 4.937], [9.379, 6.45, 3.318], [8.276, 4.196, 2.265], [4.177, 7.904, 1.86], [7.65, 4.851, 4.741], [4.028, 6.707, 9.295], [6.475, 8.335, 7.723], [2.189, 6.355, 5.699], [5.774, 3.193, 1.645], [8.901, 4.035, 9.034], [8.668, 8.69, 1.998], [6.926, 5.786, 9.421], [9.459, 6.445, 0.149], [2.043, 0.699, 7.138], [1.391, 0.137, 1.62], [3.469, 8.285, 6.916], [0.819, 8.568, 3.959], [9.02, 1.905, 4.149], [6.201, 0.117, 1.512], [4.711, 3.188, 8.632], [3.835, 0.717, 3.786], [3.391, 1.942, 1.21], [1.147, 4.54, 1.41], [4.656, 5.887, 6.605], [8.241, 0.068, 6.863], [8.011, 8.434, 4.539]], "Si": [[5.458, 2.421, 7.425], [4.811, 1.738, 4.585], [7.247, 9.694, 8.096], [8.758, 4.948, 3.595], [2.236, 1.018, 0.556], [4.417, 6.626, 2.993], [2.421, 9.101, 7.869], [9.176, 8.103, 3.48], [0.294, 2.768, 4.962], [8.453, 5.623, 8.876], [1.167, 5.738, 0.378], [3.682, 7.055, 5.835], [7.785, 0.104, 1.241], [2.71, 1.958, 6.381], [3.354, 7.823, 0.431]]}}, "structure_relaxed_by_dft": {"cubic_cell_side_angstrom": 9.797, "positions_angstrom": {"Mg": [[7.988, 0.619, 5.069], [3.507, 4.688, 8.086], [9.554, 3.089, 0.952], [8.151, 4.254, 6.568], [1.971, 0.225, 3.489], [3.949, 3.6, 2.341], [5.177, 1.807, 0.425], [5.634, 4.693, 5.209], [0.287, 8.503, 0.262], [7.193, 2.477, 2.791], [0.788, 3.285, 8.151], [5.219, 9.211, 3.173], [5.603, 6.789, 8.318], [6.6, 4.886, 1.255], [7.966, 7.821, 6.416], [0.937, 6.515, 7.203], [1.603, 5.985, 3.805]], "N": [[4.529, 7.44, 4.474], [4.407, 1.682, 6.269], [3.042, 9.427, 9.482], [8.711, 6.121, 7.227]], "O": [[8.346, 1.575, 1.463], [3.279, 5.488, 2.886], [9.621, 3.019, 6.438], [6.328, 1.188, 4.214], [8.147, 9.453, 9.48], [1.064, 8.255, 8.123], [1.833, 7.186, 0.88], [5.843, 6.049, 2.543], [1.685, 5.302, 8.678], [1.142, 1.983, 9.579], [2.439, 3.346, 7.092], [6.424, 3.388, 6.631], [4.683, 3.291, 4.167], [0.361, 4.269, 4.182], [6.248, 1.212, 8.367], [1.808, 2.011, 4.928], [9.318, 6.435, 3.306], [8.252, 4.181, 2.249], [4.05, 7.977, 1.971], [7.587, 4.817, 4.715], [4.04, 6.75, 9.399], [6.491, 8.351, 7.716], [2.206, 6.351, 5.678], [5.764, 3.197, 1.617], [8.914, 4.052, 9.016], [8.702, 8.709, 1.994], [6.921, 5.773, 9.346], [9.445, 6.468, 0.096], [2.044, 0.68, 7.126], [1.362, 0.166, 1.627], [3.48, 8.254, 6.948], [0.909, 8.428, 3.878], [9.071, 1.886, 4.109], [6.209, 0.087, 1.537], [4.684, 3.16, 8.653], [3.862, 0.685, 3.806], [3.366, 1.953, 1.241], [1.115, 4.561, 1.393], [4.623, 5.847, 6.71], [8.246, 0.107, 6.874], [8.088, 8.482, 4.546]], "Si": [[5.45, 2.412, 7.456], [4.824, 1.73, 4.598], [7.25, 9.715, 8.102], [8.716, 4.935, 3.585], [2.213, 1.038, 0.567], [4.438, 6.628, 2.996], [2.429, 9.092, 7.878], [9.205, 8.09, 3.456], [0.319, 2.767, 4.939], [8.45, 5.631, 8.823], [1.144, 5.754, 0.363], [3.704, 7.019, 5.872], [7.789, 0.103, 1.24], [2.715, 1.95, 6.387], [3.321, 7.866, 0.495]]}}, "run_times": ["a learned potential's quench at 7 K/ps in LAMMPS, 4 melts to a run, 4 runs (402 atoms): 3,994 to 4,113 s each on 4 vCPUs (AMD EPYC).", "a learned potential's quench of 6 small cells in LAMMPS (81 atoms): 332 s on 4 vCPUs (AMD EPYC).", "r²SCAN relaxation, 6 runs (77 to 81 atoms): 27 to 73 s each on 16 vCPUs (AMD EPYC, Intel Xeon).", "r²SCAN single point, 6 runs (77 to 81 atoms): 6 to 9 s each on 16 vCPUs (AMD EPYC, Intel Xeon).", "HSE06 single point, 6 runs (77 to 81 atoms): 14 to 50 s each on 16 vCPUs (AMD EPYC, Intel Xeon)."]}